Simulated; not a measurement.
{"film": "amorphous In–Ga–Zn oxide (In:Ga:Zn = 5:1:6)", "defect": "an oxygen vacancy", "series": "Oxygen vacancies in amorphous In–Ga–Zn oxide (In:Ga:Zn = 5:1:6), from site to site", "method": "Plane-wave PAW DFT in our DFT code, at the one k-point (¼, ¼, ¼) and at the film's own fixed lattice. r²SCAN found the structures, with the middle of a smooth cutoff at 330 eV in the searches and then at 540 eV. HSE06, DD-PBE0 and HISS are single points at those structures, at 510 eV. DD-PBE0 has 1/ε∞ = 0.256 of exact exchange, by the film's calculated ε∞, and HISS is a double range-separated hybrid. An even number of electrons was relaxed without spin, and then tested for a lower magnetic state in r²SCAN, but in the hybrids only at saddles with a narrow gap. \"HSE06, relaxed\" is no single point, but has each structure converged again in HSE06. At each charge DFT relaxed starting structures about the site, and for a full shell that stayed there a learned potential proposed more. The lowest form at the site was taken, which needn't be the lowest in the cell. Where hops were searched, it then settled, step by step, into any lower minimum that it reaches with its electrons kept, either over less than 0.2 eV or, if that minimum is no hop away, by a way no higher than its lowest hop. Values are for the settled form unless they say otherwise. A vacancy lies at that O site of the perfect film which is left over when all O are matched to those by the least movement, so it can move while trapped electrons stay on some of the same metals. An ionised one often settles at another site, and its main level then includes that move. Annealing, which wasn't done, would let an ionised one find lower sites and the glass close up further about it, and so raise its levels. A hop moves an O or H by over 1.5 Å to another site, or changes what an H is bonded to. It keeps any trapped electrons at every minimum and saddle on its way, and in r²SCAN has a barrier back of at least 0.15 eV. Its barrier is r²SCAN's highest saddle over the start, with no zero-point energy or correction for images. Where it has several, those within 0.1 eV of that one were tested too, and some lower ones, as where its prefactor is large. Its rate adds the waiting time over any of them that lengthens the wait by a quarter or more in some method. An untested one may still be the slowest. A rate is along that one way, and counts no time in any minimum but the start. A hop's end may fall further. A single hop may be undone, so these aren't the activation energies of diffusion. Climbing-image nudged elastic bands (NEBs) ran towards the likeliest neighbouring minima. A saddle was sought at each hump, and any that converged was relaxed down both sides, until saddles, or NEBs with no hump, joined the two ends, or a few rounds had run. The lowest hops found are given, with each sort of end in turn. Rates are from harmonic transition-state theory with quantum modes and no thermal expansion, times Skodje and Truhlar's tunnelling factor for a parabolic barrier. A prefactor is one saddle's rate divided by exp(−barrier/kT), so it includes the zero-point energy, which the barrier leaves out. Every method's rate has r²SCAN's prefactor, in which any other mode within 15 cm⁻¹ of zero counts as 15. The modes are the whole cell's, at the lower cutoff. Structures and charges are r²SCAN's. In, Ga and Zn count as bonded to O within 2.65, 2.35 and 2.5 Å, and to H within 2.45, 2.2 and 2.25. A bond to O is broken or made if it passes that by 0.15 Å on both sides. Coordinates are in Å from the O, the vacant site, the H or the middle of two H.", "film's_making": "The film is modelled by 7 cubic, periodic and stoichiometric cells of 162 atoms, with no surface and no hydrogen of their own. A learned potential cooled each from a melt, at 10 K/ps from 1,900 to 700 K, at no pressure. 1 more of this film's cells was dropped for beginning to crystallise. r²SCAN relaxed the cells to zero pressure, though a cube keeps a shear stress of about 1 GPa, and aged them: it put a vacancy (neutral, and +2) or a proton at each O, or a hydride beside each metal atom, relaxed, undid that and relaxed again, and kept any form that was over 0.04 eV lower with no O–O or metal–metal bond. A wider search can still find lower ones. A sputtered or ALD film isn't made so, and its structure may differ.", "known_errors": "At 34 sites r²SCAN's search was repeated with twice the effort and another seed. Of their 50 lowest barriers, 37 stayed within 0.05 eV. The rest moved by a median of 24%, and three several-fold, mostly as the defect began in another form. At the full cutoff and with opposite finite differences, 12 hops' r²SCAN prefactors moved by 0.08 of a decade (root mean square; 20%), but the harmonic approximation itself wasn't tested. Converged again in cells eight times as large, in r²SCAN at the lower cutoff, 61 barriers moved by 0.10 eV (root mean square; 12% of their mean), and most where the defect rearranges the film widely. Nine more had saddles whose filled level lay over r²SCAN's conduction edge or within 0.3 eV of it, and at least four of those ionised. Even with their electrons kept at the defect, the nine fell by 25% on average (17% in HSE06 at those structures), and two by over 75%. At the same structures, 31 r²SCAN barriers differed in VASP by 0.05 eV (root mean square; 6%). Against the RPA at the same structures, 36 barriers of defects with H were on average 12% lower in r²SCAN, and 7 to 8% in HSE06 and DD-PBE0, while HISS's scattered by 12%. For 24 of bare vacancies, the root mean square difference was 5% in HSE06 and DD-PBE0, 10% in r²SCAN and 14% in HISS. ", "lab_check": "We found no measured barrier or rate that is known to be this defect's, so these values are unchecked. Models of films' anneals and transistors' drift that were built on like calculations have missed their tests against measurements.", "cell": {"atoms": "In30 Ga6 Zn36 O90", "side_Å": 12.78, "film's_density_g/cm³": 6.14}, "site": "cell 5, site 76 (Zn4), an O that was chosen at random, apart from its cell's others", "charges": [{"charge": "+2", "start": {"vacant_O_site_in_the_perfect_film": {"its_metals_(and_how_many_O_each_has)": "Zn at 1.91 Å (4 O), Zn at 1.93 Å (4 O), Zn at 1.94 Å (4 O), Zn at 1.98 Å (4 O)", "Bader_charge_e": -1.28, "electron's_potential_energy_over_the_mean_at_O_eV": -0.13}}, "search": "13 relaxations at neighbouring places, 33 NEBs and 34 saddles", "hops": [{"hop": "the vacancy moves", "saddles_on_the_way": 3, "at_the_highest": "a rearrangement on the way", "film's_change": {"furthest_move": "O by 2.19 Å", "move_over_0.5_Å": "7 O, 2 Zn and 2 In", "bonds_broken": "4 In–O, 2 Ga–O and 4 Zn–O", "bonds_made": "3 In–O and 4 Zn–O"}, "saddle": {"its_unstable_mode_moves_most": "O", "moving_O's_metals": "In at 2.02 Å (4 O), In at 2.05 Å (5 O)", "atoms_within_3.5_Å_of_the_moving_O_xyz": "O 0.00 0.00 0.00; In -0.39 -0.58 1.90; In 0.81 -1.17 -1.47; Ga 2.38 1.09 -0.11; O 1.86 0.76 -1.87; O -1.05 -1.32 -2.48; In -2.62 -1.07 -1.07; O 1.71 2.21 1.20; O -1.81 2.39 0.67; O 3.08 -0.51 0.51; Zn 0.49 1.77 -2.58; O 1.02 -3.04 -0.40; O -0.93 -2.52 1.92; O 1.27 -0.09 3.05", "imaginary_wavenumber_cm⁻¹": 135}, "end": {"metals_about_the_emptied_site": "InZn3"}, "end_over_the_start_eV": {"r²SCAN": -1.09, "HSE06": -1.29, "DD-PBE0": -1.32, "HISS": -1.73, "HSE06, relaxed": -1.29}, "barrier_eV": {"r²SCAN": 0.47, "HSE06": 0.45, "DD-PBE0": 0.44, "HISS": 0.38, "HSE06, relaxed": 0.46}, "barrier's_range_across_methods": {"eV": 0.1, "percent_of_their_mean": 22}, "zero-point_change_eV": 0.01, "other_saddles_that_slow_it": [{"over_r²SCAN's_highest_eV": {"r²SCAN": -0.08, "HSE06": -0.12, "DD-PBE0": -0.12, "HISS": -0.18}, "imaginary_wavenumber_cm⁻¹": 144, "zero-point_change_eV": 0.02, "prefactor_THz": {"100 °C": 11.0, "250 °C": 14.0, "400 °C": 15.0}}, {"over_r²SCAN's_highest_eV": {"r²SCAN": -0.14, "HSE06": -0.13, "DD-PBE0": -0.13, "HISS": -0.12}, "imaginary_wavenumber_cm⁻¹": 70, "zero-point_change_eV": 0.01, "prefactor_THz": {"100 °C": 6.7, "250 °C": 7.4, "400 °C": 7.7}}], "rates": {"100 °C": {"prefactor_THz": 13.0, "log10_of_the_rate_per_second": {"r²SCAN": 6.6, "HSE06": 7.0, "DD-PBE0": 7.1, "HISS": 8.0, "HSE06, relaxed": 6.9}, "range_in_decades": 1.3}, "250 °C": {"prefactor_THz": 14.0, "log10_of_the_rate_per_second": {"r²SCAN": 8.5, "HSE06": 8.8, "DD-PBE0": 8.8, "HISS": 9.5, "HSE06, relaxed": 8.7}, "range_in_decades": 1.0}, "400 °C": {"prefactor_THz": 15.0, "log10_of_the_rate_per_second": {"r²SCAN": 9.5, "HSE06": 9.7, "DD-PBE0": 9.7, "HISS": 10.2, "HSE06, relaxed": 9.6}, "range_in_decades": 0.8}}, "notes": ["Its rates count the other saddles given too, while the barrier and the prefactor beside them are those of r²SCAN's highest alone. A height over it is from single points at both saddles, as the search left them, with spin tested only at a narrow gap. Relaxed HSE06 takes HSE06's."]}, {"hop": "the vacancy moves", "saddles_on_the_way": 5, "at_the_highest": "a rearrangement on the way", "film's_change": {"furthest_move": "O by 2.31 Å", "move_over_0.5_Å": "11 O, 4 Zn and 1 In", "bonds_broken": "3 In–O, 1 Ga–O and 7 Zn–O", "bonds_made": "3 In–O and 6 Zn–O"}, "saddle": {"its_unstable_mode_moves_most": "O", "moving_O's_metals": "Zn at 1.93 Å (4 O), Zn at 1.93 Å (4 O), Zn at 1.96 Å (4 O)", "atoms_within_3.5_Å_of_the_moving_O_xyz": "O 0.00 0.00 0.00; Zn -0.02 -0.26 -1.91; Zn 1.30 1.02 1.00; Zn -1.83 0.10 0.70; Zn 0.55 -2.61 0.18; O -1.30 -0.99 2.20; Zn -0.70 2.87 -0.61; O -1.09 -1.96 -2.03; O 2.84 1.21 -0.28; O -3.15 -0.39 -0.69; O 1.51 0.49 -2.86; O 1.13 2.99 0.74; O 1.19 0.61 3.03; O -1.38 0.50 -3.10", "imaginary_wavenumber_cm⁻¹": 148}, "end": {"metals_about_the_emptied_site": "In2Zn2"}, "end_over_the_start_eV": {"r²SCAN": -0.34, "HSE06": -0.51, "DD-PBE0": -0.54, "HISS": -0.94, "HSE06, relaxed": -0.52}, "barrier_eV": {"r²SCAN": 0.76, "HSE06": 0.66, "DD-PBE0": 0.65, "HISS": 0.46, "HSE06, relaxed": 0.66}, "barrier's_range_across_methods": {"eV": 0.3, "percent_of_their_mean": 46}, "zero-point_change_eV": 0.06, "other_saddles_that_slow_it": [{"over_r²SCAN's_highest_eV": {"r²SCAN": -0.07, "HSE06": -0.05, "DD-PBE0": -0.05, "HISS": -0.03}, "imaginary_wavenumber_cm⁻¹": 100, "zero-point_change_eV": 0.05, "prefactor_THz": {"100 °C": 0.37, "250 °C": 0.49, "400 °C": 0.55}}], "rates": {"100 °C": {"prefactor_THz": 1.0, "log10_of_the_rate_per_second": {"r²SCAN": 1.7, "HSE06": 2.9, "DD-PBE0": 3.1, "HISS": 5.4, "HSE06, relaxed": 2.9}, "range_in_decades": 3.8}, "250 °C": {"prefactor_THz": 1.4, "log10_of_the_rate_per_second": {"r²SCAN": 4.7, "HSE06": 5.5, "DD-PBE0": 5.6, "HISS": 7.3, "HSE06, relaxed": 5.5}, "range_in_decades": 2.6}, "400 °C": {"prefactor_THz": 1.6, "log10_of_the_rate_per_second": {"r²SCAN": 6.3, "HSE06": 6.9, "DD-PBE0": 7.0, "HISS": 8.3, "HSE06, relaxed": 6.9}, "range_in_decades": 2.0}}, "notes": ["Its rates count the other saddle given too, while the barrier and the prefactor beside them are those of r²SCAN's highest alone. A height over it is from single points at both saddles, as the search left them, with spin tested only at a narrow gap. Relaxed HSE06 takes HSE06's."]}, {"hop": "the vacancy moves", "saddles_on_the_way": 1, "film's_change": {"furthest_move": "O by 2.82 Å", "move_over_0.5_Å": "4 O, 4 Zn, 1 In and 1 Ga", "bonds_broken": "2 In–O, 1 Ga–O and 6 Zn–O", "bonds_made": "3 In–O, 1 Ga–O and 5 Zn–O"}, "saddle": {"its_unstable_mode_moves_most": "O", "moving_O's_metals": "Zn at 1.90 Å (3 O), Zn at 1.94 Å (4 O), Zn at 2.05 Å (4 O)", "atoms_within_3.5_Å_of_the_moving_O_xyz": "O 0.00 0.00 0.00; Zn 1.39 0.04 -1.29; Zn 0.13 0.92 1.70; Zn -1.61 -0.76 -1.02; Ga -0.66 -1.81 1.50; O -0.69 -2.37 -0.35; O -1.59 1.88 1.53; O -0.86 -0.45 2.77; O 1.98 1.90 -1.27; Zn -2.34 2.18 -0.24; O 1.57 -1.59 -2.31; O -3.09 0.49 -0.82; O 2.00 0.91 2.43; O -0.94 2.92 -1.51", "imaginary_wavenumber_cm⁻¹": 91}, "end": {"metals_about_the_emptied_site": "InGaZn2"}, "end_over_the_start_eV": {"r²SCAN": 0.58, "HSE06": 0.45, "DD-PBE0": 0.44, "HISS": 0.28, "HSE06, relaxed": 0.46}, "barrier_eV": {"r²SCAN": 0.76, "HSE06": 0.67, "DD-PBE0": 0.66, "HISS": 0.52, "HSE06, relaxed": 0.67}, "barrier's_range_across_methods": {"eV": 0.24, "percent_of_their_mean": 37}, "zero-point_change_eV": 0.07, "rates": {"100 °C": {"prefactor_THz": 0.016, "log10_of_the_rate_per_second": {"r²SCAN": 0.0, "HSE06": 1.2, "DD-PBE0": 1.3, "HISS": 3.2, "HSE06, relaxed": 1.1}, "range_in_decades": 3.3}, "250 °C": {"prefactor_THz": 0.021, "log10_of_the_rate_per_second": {"r²SCAN": 3.0, "HSE06": 3.9, "DD-PBE0": 4.0, "HISS": 5.4, "HSE06, relaxed": 3.9}, "range_in_decades": 2.3}, "400 °C": {"prefactor_THz": 0.023, "log10_of_the_rate_per_second": {"r²SCAN": 4.7, "HSE06": 5.4, "DD-PBE0": 5.4, "HISS": 6.5, "HSE06, relaxed": 5.3}, "range_in_decades": 1.8}}}]}, {"charge": "0", "start": {"vacant_O_site_in_the_perfect_film": {"its_metals_(and_how_many_O_each_has)": "Zn at 1.91 Å (4 O), Zn at 1.93 Å (4 O), Zn at 1.94 Å (4 O), Zn at 1.98 Å (4 O)", "Bader_charge_e": -1.28, "electron's_potential_energy_over_the_mean_at_O_eV": -0.13}, "trapped_electrons": {"of_the_highest_filled_level": "Zn with 3 O has 14% (and gains 0.43 e), Zn with 3 O has 13% (and gains 0.37 e), Zn with 3 O has 13% (and gains 0.36 e)", "closest_of_those_metals": "Zn–Zn at 2.58 Å, against 3.13 in the perfect film"}}, "search": "14 relaxations at neighbouring places, 11 NEBs and 10 saddles", "ionising": "It can give electrons to the conduction band. In r²SCAN the lowest such way found has its top 0.58 eV over the start. That is only an upper bound, and has no rate, since the band lies well over its true edge at this k-point.", "hops": "None with a converged saddle and its electrons trapped all the way was found within about 3.5 eV, which doesn't show that there is none."}], "note_on_the_runs": "A run of rough relaxations has up to four, with the time of all and the steps of the longest.", "run_times": ["rough r²SCAN relaxations of a search, in our DFT code, 8 runs (161 atoms): 43 to 506 s each on 8 vCPUs (AMD EPYC, Intel Xeon).", "rough r²SCAN bands, with their saddles and descents, in our DFT code, 44 runs (161 atoms): 69 to 1,430 s each on 8 vCPUs (AMD EPYC, Intel Xeon).", "r²SCAN saddle search and single point, in our DFT code, 3 runs (161 atoms): 171 to 230 s each on 8 vCPUs (AMD EPYC).", "single points in HSE06, DD-PBE0, HISS, with the search for lower states, in our DFT code (161 atoms): 50 s on one H100.", "HSE06 saddle search and single point, in our DFT code (161 atoms): 34 s on one H100.", "r²SCAN relaxation and single point, in our DFT code, 4 runs (161 atoms): 130 to 154 s each on 8 vCPUs (AMD EPYC).", "single points in HSE06, DD-PBE0, HISS, with the search for lower states, in our DFT code, 5 runs (161 atoms): 35 to 45 s each on one H200.", "HSE06 relaxation and single point, in our DFT code, 3 runs (161 atoms): 19 to 25 s each on one H200.", "the whole cell's rough r²SCAN force constants, by finite differences, in our DFT code, 3 runs (161 atoms): 138 to 159 s each on one H200.", "the whole cell's rough r²SCAN force constants, by finite differences, in our DFT code, 5 runs (161 atoms): 159 to 198 s each on one H100.", "HSE06 saddle search and single point, in our DFT code, 2 runs (161 atoms): 26 to 27 s each on one H200.", "single points in r²SCAN, HSE06, DD-PBE0, HISS, with the search for lower states, in our DFT code, 6 runs (161 atoms): 39 to 55 s each on one H100."]}